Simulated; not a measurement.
{"material": "R-3m KNdTe₂(10-11) on P6₃mc CdSe(10-10)", "family": "junctions of semiconductors and insulators", "design": {"substrate": "CdSe", "film": "KNdTe2", "fit": 1}, "method": "One abrupt interface between two stoichiometric slabs in vacuum, at 0 K, with the film strained to the substrate. Indices are on the axes of each space group's standard setting. Each crystal was relaxed beforehand in r²SCAN+rVV10 in VASP. The learned potential PET-MAD ranked its faces and endings, and with D3 chose the arrangement, and but for magnetic metals and some other magnets set the film's thinning and inner displacements and each slab's far face, which DFT holds as they are. r²SCAN+rVV10 in our DFT code (PAW, 480 eV, dipole correction) relaxed up to 6 Å on each side of the interface, and the same atoms of each slab alone, for up to three pairs of endings. The values are those of the pair with the highest work of separation less the cost of its two cuts, which is the potential's less what the bare slabs gain in DFT. Band edges are those of the unstrained bulk crystals in HSE06, plus any spin–orbit shift from r²SCAN in VASP, lined up by the atoms' potentials in each slab's middle, and followed to the interface along any field there.", "check_against_measurements": {"summary": "The valence offsets were compared with published measurements on 103 pairs, whatever face was measured, and the conduction offsets on 40, many of them derived from measured gaps. They were 0.91 and 0.93 eV off (root mean square). Half of the valence offsets were within 0.38 eV, but 19 missed by over 1 eV, and the worst by 3.9 eV. Sorted afterwards, those with a face that is said to be made neutral by a partly filled plane, or with a warning of a field, did no better than predicting no change, and those with a gap of over 6 eV were about 1.2 eV off. The work and the dipole are unchecked. About a fifth of the library was added after this comparison: most of its magnets, ordered alloys and semimetals, every crystal of over 24 atoms, and those with Pr, Nd or a noble gas.", "properties": {"valence offset": {"bar": "missed, with a mean error in a change of 0.92 eV, against a bar of 0.35 and 1.76 for predicting no change", "least_change_taken_as_resolved": "0.95 eV"}, "conduction offset": {"bar": "missed, with a mean error in a change of 0.70 eV, against a bar of 0.35 and 1.42 for predicting no change", "least_change_taken_as_resolved": "0.95 eV"}}}, "warnings": ["The 4f electrons of Nd are held in the core, as for a trivalent atom, by pslibrary's PAW files with an added f projector that was set by agreement with VASP.", "In real KNdTe₂, 4f levels can lie inside this gap, which may then be narrower, and neither code has them.", "Nothing tests how far the two crystals would react in time, or whether this interface could be grown. Other faces, endings or oxygen contents can give very different values."], "caution": "Some of these results are doubtful; see the notes after them.", "substrate": {"formula": "CdSe", "space_group": "P6_3mc", "lattice_lengths_A": [4.328, 4.328, 7.049], "face": "(10-10)", "cells_in_the_ending": 1, "outer_planes_before_relaxing": "CdSe, CdSe at 1.2 Å", "on_the_relaxed_bare_face": "each element's outermost atom lies at a depth of 0.0 Å for Se and 0.8 Å for Cd", "hse06_gap_eV": 1.46, "r2scan_rvv10_gap_without_spin_orbit_coupling_eV": 1.08, "spin_orbit_coupling_included": true, "bare_ionisation_energy_eV": 6.23, "bare_electron_affinity_eV": 4.77}, "film": {"formula": "KNdTe2", "space_group": "R-3m", "lattice_lengths_A": [4.596, 4.596, 24.346], "face": "(10-11)", "cells_in_the_ending": 2, "outer_planes_before_relaxing": "K, Te₂ at 0.9 Å, Nd₂ at 2.0 Å, Te₂ at 3.0 Å", "on_the_relaxed_bare_face": "each element's outermost atom lies at a depth of 0.0 Å for K, 0.8 Å for Te and 2.1 Å for Nd", "note": "The lattice lengths are the unstrained crystal's, and the bare levels the strained film's.", "hse06_gap_eV": 1.59, "r2scan_rvv10_gap_without_spin_orbit_coupling_eV": 1.52, "spin_orbit_coupling_included": true, "bare_ionisation_energy_eV": 4.42, "bare_electron_affinity_eV": 2.83}, "fit": "4 cells of KNdTe₂(10-11) on 5 of CdSe(10-10), with [01-1-1] along [1-21-3], in 152.5 Å² and 216 atoms; the film is strained by +4.4% and −3.3% in the plane and +0.0% along its normal", "values": {"valence_offset_eV": 0.65, "conduction_offset_eV": 0.78, "work_of_separation_J_per_m2": 0.38, "shortest_distance_across_A": 2.84, "interface_dipole_eV": -1.16, "alignment": "staggered (type II), with the lower conduction edge in CdSe and the higher valence edge in KNdTe₂"}, "standard_errors": {}, "definitions": {"valence_offset_eV": "The film's valence edge less the substrate's.", "conduction_offset_eV": "The film's conduction edge less the substrate's.", "work_of_separation_J_per_m2": "The energy to part the interface into two relaxed slabs, with the film still strained.", "shortest_distance_across_A": "The shortest distance between an atom of the substrate and one of the film.", "interface_dipole_eV": "How far joining raises the film's levels against the substrate's, from where a common vacuum level puts them."}, "search": ["the learned potential PET-MAD, with D3's dispersion, relaxed 32 placings, and has a work of separation of 0.42 J/m² for this one", "CdSe ends, before relaxing and in one cell of its face, in CdSe, CdSe at 1.2 Å", "KNdTe₂(10-11) is made neutral by a partly filled outer plane, and ends, before relaxing and in 2 cells of its face, in K, Te₂ at 0.9 Å, Nd₂ at 2.0 Å, Te₂ at 3.0 Å", "the potential has no spin, and was given La in place of Nd"], "other_endings": [], "bonding": "shortest distance across 2.84 Å (Te–Cd, the film's atom first); contacts within 1.17 times their covalent radii and 0.7 Å of both atoms' shortest: Te–Cd 2.0 per nm² at 2.84–2.88 Å, K–Se 3.3 per nm² at 3.12–3.58 Å, Nd–Se 2.0 per nm² at 3.32–3.57 Å, K–Cd 1.3 per nm² at 3.42–3.50 Å", "structure": {"cell_A": [[4.328, 7.049, 0.0], [-17.314, 7.049, 0.0], [0.0, 0.0, 60.48]], "symbols": "Cd Se Cd Se Cd Se Cd Se Cd Se Cd Se Cd Se Cd Se Cd Se Cd Se Cd Se Cd Se Cd Se Cd Se Cd Se Cd Se Cd Se Cd Se Cd Se Cd Se Cd Se Cd Se Cd Se Cd Se Cd Se Cd Se Cd Se Cd Se Cd Se Cd Se Cd Se Cd Se Cd Se Cd Se Cd Se Cd Se Cd Se Cd Se Cd Se Cd Se Cd Se Cd Se Cd Se Cd Se Cd Se Cd Se Cd Se Cd Se Cd Se Cd Se Cd Se Cd Se Cd Se Cd Se Cd Se Cd Se Cd Se Cd Se Cd Se Cd Se K Te Te Nd Nd Te Te K K Te Te Nd Nd Te Te K K Te Te Nd Nd Te Te K K Te Te Nd Nd Te Te K K Te Te Nd Nd Te Te K K Te Te Nd Nd Te Te K K Te Te Nd Nd Te Te K K Te Te Nd Nd Te Te K K Te Te Nd Nd Te Te K K Te Te Nd Nd Te Te K K Te Te Nd Nd Te Te K K Te Te Nd Nd Te Te K", "substrate_atoms": 120, "positions_from_the_learned_potential_A": [[-15.15, 6.54, 8.45], [-10.82, 11.2, 7.61], [-12.99, 10.57, 8.96], [-12.98, 7.85, 9.08], [-12.98, 7.0, 11.6], [-8.66, 11.4, 11.51], [-10.82, 10.57, 12.79], [-10.82, 7.92, 12.79], [-15.15, 7.05, 15.29], [-10.82, 11.44, 15.29], [-12.99, 10.57, 16.54], [-12.99, 7.92, 16.54], [-12.99, 7.05, 19.04], [-8.66, 11.44, 19.04], [-10.82, 10.57, 20.29], [-10.82, 7.92, 20.29], [-15.15, 7.05, 22.79], [-10.82, 11.44, 22.79], [-13.02, 10.52, 24.06], [-12.98, 7.85, 24.14], [-12.81, 6.92, 26.7], [-8.39, 11.25, 26.59], [-10.85, 10.54, 27.06], [-10.71, 8.08, 27.84], [-10.82, 6.54, 8.45], [-6.49, 11.2, 7.61], [-8.66, 10.57, 8.96], [-8.66, 7.85, 9.08], [-8.66, 7.0, 11.6], [-8.66, 4.35, 11.51], [-6.49, 10.57, 12.79], [-6.49, 7.92, 12.79], [-10.82, 7.05, 15.29], [-6.49, 11.44, 15.29], [-8.66, 10.57, 16.54], [-8.66, 7.92, 16.54], [-8.66, 7.05, 19.04], [-8.66, 4.39, 19.04], [-6.49, 10.57, 20.29], [-6.49, 7.92, 20.29], [-10.82, 7.05, 22.79], [-6.49, 11.44, 22.79], [-8.63, 10.62, 24.03], [-8.65, 7.95, 23.95], [-8.76, 7.05, 26.38], [-8.94, 4.31, 26.47], [-6.42, 9.74, 27.76], [-6.53, 7.09, 27.86], [-6.49, 6.54, 8.45], [-6.49, 4.15, 7.61], [-4.33, 10.57, 8.96], [-4.33, 7.85, 9.08], [-4.33, 7.0, 11.6], [-4.33, 4.35, 11.51], [-6.49, 3.52, 12.79], [-2.16, 7.92, 12.79], [-6.49, 7.05, 15.29], [-6.49, 4.39, 15.29], [-4.33, 10.57, 16.54], [-4.33, 7.92, 16.54], [-4.33, 7.05, 19.04], [-4.33, 4.39, 19.04], [-6.49, 3.52, 20.29], [-2.16, 7.92, 20.29], [-6.49, 7.05, 22.79], [-6.49, 4.39, 22.79], [-4.34, 10.54, 23.95], [-4.33, 7.91, 24.02], [-4.18, 7.12, 26.54], [-4.2, 4.47, 26.33], [-6.52, 3.54, 27.0], [-2.15, 8.17, 27.82], [2.17, 6.54, 8.45], [2.16, 4.15, 7.61], [0.0, 3.52, 8.96], [0.0, 0.8, 9.08], [-12.98, 14.05, 11.6], [-12.99, 11.4, 11.51], [-15.15, 10.57, 12.79], [-15.15, 7.92, 12.79], [2.16, 7.05, 15.29], [2.16, 4.39, 15.29], [0.0, 3.52, 16.54], [0.0, 0.87, 16.54], [-12.99, 14.1, 19.04], [-12.99, 11.44, 19.04], [-15.15, 10.57, 20.29], [-15.15, 7.92, 20.29], [2.16, 7.05, 22.79], [2.16, 4.39, 22.79], [-0.0, 3.55, 24.06], [-0.02, 0.88, 24.08], [4.11, 7.02, 26.56], [-13.28, 11.33, 26.65], [-15.37, 9.84, 27.7], [-15.22, 7.21, 27.79], [-2.16, 6.54, 8.45], [-2.16, 4.15, 7.61], [-4.33, 3.52, 8.96], [0.0, 7.85, 9.08], [0.0, 7.0, 11.6], [-0.0, 4.35, 11.51], [-2.16, 3.52, 12.79], [2.16, 7.92, 12.79], [-2.16, 7.05, 15.29], [-2.16, 4.39, 15.29], [-4.33, 3.52, 16.54], [0.0, 7.92, 16.54], [-0.0, 7.05, 19.04], [-0.0, 4.39, 19.04], [-2.16, 3.52, 20.29], [2.16, 7.92, 20.29], [-2.16, 7.05, 22.79], [-2.16, 4.39, 22.79], [-4.31, 3.48, 23.91], [0.0, 7.9, 24.01], [0.03, 7.44, 26.58], [0.22, 4.58, 26.51], [-2.02, 3.85, 27.66], [-2.15, 1.2, 28.01], [-7.81, 10.3, 52.87], [-4.53, 10.06, 52.05], [-11.97, 6.54, 52.1], [-12.53, 9.39, 50.87], [-9.18, 5.86, 50.8], [-9.34, 9.03, 49.96], [-6.09, 5.44, 49.92], [-5.9, 8.8, 49.04], [-9.17, 12.38, 49.07], [-2.51, 8.62, 47.95], [-10.1, 5.1, 47.93], [-10.25, 8.21, 46.94], [-7.01, 4.68, 46.94], [-7.18, 7.7, 45.92], [-10.43, 11.22, 45.92], [-3.8, 7.53, 44.98], [-7.05, 11.06, 44.98], [-11.23, 7.37, 44.03], [-7.98, 3.84, 44.03], [-8.16, 6.86, 43.01], [-11.41, 10.38, 43.01], [-5.1, 6.35, 42.0], [-8.34, 9.88, 42.0], [-12.53, 6.19, 41.05], [-4.96, 9.71, 41.05], [-9.14, 6.02, 40.11], [-12.39, 9.54, 40.11], [-6.08, 5.51, 39.09], [-9.32, 9.03, 39.09], [-9.5, 12.05, 38.07], [-6.26, 8.53, 38.07], [-10.44, 4.84, 37.12], [-2.87, 8.36, 37.12], [-7.05, 4.67, 36.18], [-10.3, 8.19, 36.18], [-10.48, 11.21, 35.16], [-7.23, 7.68, 35.16], [-7.42, 10.77, 34.2], [-4.21, 7.21, 34.01], [-8.31, 3.53, 33.24], [-11.62, 7.11, 33.15], [-11.47, 10.48, 32.17], [-8.18, 6.85, 32.25], [-8.45, 9.97, 31.36], [-5.21, 6.44, 31.04], [-5.4, 9.6, 30.42], [-12.79, 5.78, 30.27], [-9.48, 5.69, 29.44], [-1.32, 3.25, 52.87], [-15.35, 10.06, 52.05], [-1.15, 6.54, 52.1], [-1.71, 9.39, 50.87], [1.64, 5.86, 50.8], [-2.85, 1.98, 49.96], [-12.59, 12.49, 49.92], [0.59, 1.75, 49.04], [-2.67, 5.33, 49.07], [-13.33, 8.62, 47.95], [0.72, 5.1, 47.93], [0.57, 8.21, 46.94], [-13.5, 11.73, 46.94], [-0.69, 0.65, 45.92], [-3.94, 4.18, 45.92], [-14.62, 7.53, 44.98], [-0.55, 4.01, 44.98], [-0.41, 7.37, 44.03], [-14.47, 10.89, 44.03], [2.66, 6.86, 43.01], [-4.92, 3.33, 43.01], [-11.59, 13.4, 42.0], [-1.85, 2.83, 42.0], [-1.71, 6.19, 41.05], [1.53, 2.66, 41.05], [1.68, 6.02, 40.11], [-5.89, 2.5, 40.11], [-12.57, 12.56, 39.09], [-2.83, 1.98, 39.09], [-3.01, 5.0, 38.07], [0.24, 1.48, 38.07], [0.38, 4.84, 37.12], [-13.69, 8.36, 37.12], [-13.54, 11.72, 36.18], [0.52, 8.19, 36.18], [-3.99, 4.16, 35.16], [-0.74, 0.63, 35.16], [-0.98, 3.67, 34.09], [-15.0, 7.23, 34.1], [-14.78, 10.55, 33.26], [-0.82, 7.0, 33.05], [-5.02, 3.34, 32.19], [2.76, 6.72, 32.22], [-1.99, 2.63, 31.22], [-15.69, 6.52, 31.0], [1.08, 2.61, 30.43], [-2.34, 5.49, 30.02], [0.99, 5.77, 29.51]], "relaxed_positions_A": [[-15.15, 6.54, 8.45], [-10.82, 11.2, 7.61], [-12.99, 10.57, 8.96], [-12.98, 7.85, 9.08], [-12.98, 7.0, 11.6], [-8.66, 11.4, 11.51], [-10.82, 10.57, 12.79], [-10.82, 7.92, 12.79], [-15.15, 7.05, 15.29], [-10.82, 11.44, 15.29], [-12.99, 10.57, 16.54], [-12.99, 7.92, 16.54], [-12.99, 7.05, 19.04], [-8.66, 11.44, 19.04], [-10.82, 10.57, 20.29], [-10.82, 7.92, 20.29], [-15.15, 7.05, 22.79], [-10.82, 11.44, 22.79], [-13.02, 10.52, 24.07], [-12.98, 7.84, 24.13], [-12.84, 6.9, 26.69], [-8.41, 11.23, 26.61], [-10.87, 10.55, 27.12], [-10.74, 8.05, 27.78], [-10.82, 6.54, 8.45], [-6.49, 11.2, 7.61], [-8.66, 10.57, 8.96], [-8.66, 7.85, 9.08], [-8.66, 7.0, 11.6], [-8.66, 4.35, 11.51], [-6.49, 10.57, 12.79], [-6.49, 7.92, 12.79], [-10.82, 7.05, 15.29], [-6.49, 11.44, 15.29], [-8.66, 10.57, 16.54], [-8.66, 7.92, 16.54], [-8.66, 7.05, 19.04], [-8.66, 4.39, 19.04], [-6.49, 10.57, 20.29], [-6.49, 7.92, 20.29], [-10.82, 7.05, 22.79], [-6.49, 11.44, 22.79], [-8.64, 10.62, 24.05], [-8.65, 7.96, 23.94], [-8.77, 7.04, 26.36], [-8.96, 4.31, 26.46], [-6.44, 9.74, 27.78], [-6.56, 7.08, 27.88], [-6.49, 6.54, 8.45], [-6.49, 4.15, 7.61], [-4.33, 10.57, 8.96], [-4.33, 7.85, 9.08], [-4.33, 7.0, 11.6], [-4.33, 4.35, 11.51], [-6.49, 3.52, 12.79], [-2.16, 7.92, 12.79], [-6.49, 7.05, 15.29], [-6.49, 4.39, 15.29], [-4.33, 10.57, 16.54], [-4.33, 7.92, 16.54], [-4.33, 7.05, 19.04], [-4.33, 4.39, 19.04], [-6.49, 3.52, 20.29], [-2.16, 7.92, 20.29], [-6.49, 7.05, 22.79], [-6.49, 4.39, 22.79], [-4.34, 10.53, 23.96], [-4.33, 7.91, 24.02], [-4.2, 7.14, 26.56], [-4.21, 4.49, 26.33], [-6.53, 3.56, 26.98], [-2.15, 8.19, 27.8], [2.17, 6.54, 8.45], [2.16, 4.15, 7.61], [0.0, 3.52, 8.96], [0.0, 0.8, 9.08], [-12.98, 14.05, 11.6], [-12.99, 11.4, 11.51], [-15.15, 10.57, 12.79], [-15.15, 7.92, 12.79], [2.16, 7.05, 15.29], [2.16, 4.39, 15.29], [0.0, 3.52, 16.54], [0.0, 0.87, 16.54], [-12.99, 14.1, 19.04], [-12.99, 11.44, 19.04], [-15.15, 10.57, 20.29], [-15.15, 7.92, 20.29], [2.16, 7.05, 22.79], [2.16, 4.39, 22.79], [-0.0, 3.55, 24.08], [-0.02, 0.88, 24.08], [4.09, 7.02, 26.58], [-13.3, 11.32, 26.65], [-15.38, 9.84, 27.72], [-15.24, 7.2, 27.8], [-2.16, 6.54, 8.45], [-2.16, 4.15, 7.61], [-4.33, 3.52, 8.96], [0.0, 7.85, 9.08], [0.0, 7.0, 11.6], [-0.0, 4.35, 11.51], [-2.16, 3.52, 12.79], [2.16, 7.92, 12.79], [-2.16, 7.05, 15.29], [-2.16, 4.39, 15.29], [-4.33, 3.52, 16.54], [0.0, 7.92, 16.54], [0.0, 7.05, 19.04], [0.0, 4.39, 19.04], [-2.16, 3.52, 20.29], [2.16, 7.92, 20.29], [-2.16, 7.05, 22.79], [-2.16, 4.39, 22.79], [-4.31, 3.47, 23.92], [0.01, 7.9, 24.0], [0.02, 7.4, 26.59], [0.2, 4.57, 26.53], [-2.05, 3.81, 27.69], [-2.17, 1.18, 28.02], [-7.76, 10.34, 52.77], [-4.48, 10.1, 51.96], [-11.92, 6.59, 52.01], [-12.48, 9.43, 50.77], [-9.13, 5.91, 50.7], [-9.29, 9.07, 49.86], [-6.04, 5.48, 49.82], [-5.85, 8.84, 48.94], [-9.11, 12.42, 48.98], [-2.46, 8.66, 47.85], [-10.05, 5.15, 47.83], [-10.2, 8.25, 46.84], [-6.95, 4.73, 46.84], [-7.13, 7.75, 45.83], [-10.38, 11.27, 45.83], [-3.75, 7.58, 44.88], [-6.99, 11.1, 44.88], [-11.18, 7.41, 43.94], [-7.93, 3.89, 43.94], [-8.11, 6.9, 42.92], [-11.36, 10.43, 42.92], [-5.05, 6.4, 41.9], [-8.29, 9.92, 41.9], [-12.48, 6.23, 40.95], [-4.91, 9.75, 40.95], [-9.09, 6.06, 40.01], [-12.33, 9.59, 40.01], [-6.02, 5.55, 38.99], [-9.27, 9.08, 38.99], [-9.45, 12.1, 37.97], [-6.2, 8.57, 37.97], [-10.39, 4.88, 37.03], [-2.82, 8.4, 37.03], [-7.0, 4.72, 36.08], [-10.25, 8.24, 36.08], [-10.43, 11.25, 35.06], [-7.18, 7.73, 35.06], [-7.39, 10.8, 34.17], [-4.19, 7.23, 33.94], [-8.28, 3.57, 33.21], [-11.58, 7.15, 33.09], [-11.41, 10.51, 32.11], [-8.16, 6.89, 32.21], [-8.37, 10.02, 31.4], [-5.2, 6.44, 31.08], [-5.37, 9.59, 30.41], [-12.8, 5.77, 30.25], [-9.48, 5.71, 29.43], [-1.26, 3.29, 52.77], [-15.3, 10.1, 51.96], [-1.1, 6.59, 52.01], [-1.66, 9.43, 50.77], [1.69, 5.91, 50.7], [-2.8, 2.02, 49.86], [-12.53, 12.53, 49.82], [0.64, 1.8, 48.94], [-2.62, 5.37, 48.98], [-13.28, 8.66, 47.85], [0.77, 5.15, 47.83], [0.62, 8.25, 46.84], [-13.45, 11.78, 46.84], [-0.64, 0.7, 45.83], [-3.89, 4.22, 45.83], [-14.57, 7.58, 44.88], [-0.5, 4.05, 44.88], [-0.36, 7.41, 43.94], [-14.42, 10.94, 43.94], [2.71, 6.9, 42.92], [-4.87, 3.38, 42.92], [-11.54, 13.44, 41.9], [-1.8, 2.87, 41.9], [-1.66, 6.23, 40.95], [1.59, 2.71, 40.95], [1.73, 6.06, 40.01], [-5.84, 2.54, 40.01], [-12.52, 12.6, 38.99], [-2.78, 2.03, 38.99], [-2.96, 5.05, 37.97], [0.29, 1.52, 37.97], [0.43, 4.88, 37.03], [-13.64, 8.4, 37.03], [-13.49, 11.76, 36.08], [0.57, 8.24, 36.08], [-3.94, 4.2, 35.06], [-0.69, 0.68, 35.06], [-0.96, 3.7, 34.04], [-14.98, 7.25, 34.04], [-14.72, 10.57, 33.2], [-0.8, 7.03, 33.0], [-4.99, 3.35, 32.16], [2.8, 6.75, 32.18], [-1.97, 2.67, 31.26], [-15.66, 6.54, 31.03], [1.06, 2.59, 30.43], [-2.37, 5.48, 30.02], [0.97, 5.77, 29.53]], "largest_force_eV_per_A": 0.018}, "notes_on_the_results": {"warnings": ["KNdTe₂'s bare levels, and so the dipole, are those of its partly filled plane, and may be far from a real surface's. So may the line-up, where the crystals hardly bond."]}, "run_times": ["structure search with the learned potential PET-MAD and D3 (216 atoms): 309 s on 16 vCPUs (AMD EPYC).", "r²SCAN+rVV10 potentials and edges of a bulk crystal in our DFT code, 2 runs (4 atoms): 5 to 6 s each on 16 vCPUs (AMD EPYC).", "HSE06 band edges of a bulk crystal in our DFT code (4 atoms): 26 s on 16 vCPUs (Intel Xeon).", "HSE06 band edges of a bulk crystal in our DFT code (4 atoms): 37 s on 16 vCPUs (AMD EPYC).", "r²SCAN+rVV10 relaxation of a slab in our DFT code (216 atoms): 861 s on 60 vCPUs (AMD EPYC).", "r²SCAN+rVV10 single point of a slab in our DFT code (216 atoms): 560 s on 60 vCPUs (AMD EPYC).", "r²SCAN+rVV10 relaxation of a slab in our DFT code, 2 runs (96 to 120 atoms): 142 to 218 s each on 16 vCPUs (AMD EPYC).", "r²SCAN+rVV10 single point of a slab in our DFT code, 2 runs (96 to 120 atoms): 154 to 240 s each on 16 vCPUs (AMD EPYC).", "r²SCAN+rVV10 relaxation of a slab in our DFT code, with no result as it stopped with an error, 2 runs: 310 to 398 s each on 16 vCPUs (AMD EPYC)."]}